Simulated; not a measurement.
{"property": "local vibrational modes of a defect", "host": "silicon", "formula": "Si", "defect": "an interstitial F", "symbol": "F_i", "charge": "+1", "space_group_of_the_host": "Fd-3m", "series": ["Local modes of an interstitial atom in silicon", "Local modes of F_i in silicon, by charge", "Local modes of F_i(+1) across hosts"], "method": "Every value is calculated by DFT, and not measured, in the plane-wave PAW program VASP 6.6.1, and is in the meta-GGA r²SCAN unless it's under another method's name. The cell has 216 sites, on the lattice of r²SCAN in our DFT code, with one mean-value k-point, a cutoff of 500 eV and the PAW files F_GW_new and Si. Its charge has a uniform background, and its forces no correction for that. Each run began with a rough one in PBEsol, from neutral atoms, whose mismatch in charge can set off a BRMIX warning there. The form and spin that it starts from were the lowest at this charge in HSE06, in a search of many sites, shapes and spins in our DFT code, on an earlier build, in which this charge is stable for some Fermi levels. That leaves out states whose carrier spreads into the host's bands. Such a search misses a lower form in about 4% of cases. r²SCAN relaxed that start, and moved the light atom (F#1) by ±0.02 Å along three axes. The other force constants began as the perfect supercell's in r²SCAN, with guessed springs for new bonds. Those that a local mode needs were then calculated, by further moves along it, until at least 95% of it lay along calculated moves. That analysis is by our own code. To compare methods, r²SCAN, the screened hybrid HSE06 and the GGAs PBEsol and RPBE were each set to relax the defect in a cell of 64 sites with one k-point, and to move it there along the highest of those modes, up to three (only the highest of a degenerate set), allowing for a small change in their shape. All keep that one lattice. Each method's own would change its values. There is no dispersion term, spin–orbit coupling, temperature or zero-point expansion of the lattice.", "lab_check": "For modes of heavier atoms, r²SCAN passed a check against 45 measured lines in semiconductors, with none in an oxide. It found no mode for one. Its harmonic values of the rest were 2.0% off on average and 9% at worst, and its changes between defects in one host were 8% off, with the right sign in 269 of the 270 that were over 3%. HSE06 was about 2% off, and PBEsol and RPBE 3 to 4% too low. Over both H and heavier atoms, 45 isotope shifts were 4.6% off. Most of the measured lines were read in abstracts, reviews and tables, and no mode in a gap of the host's bands was among them.", "known_error": "In four defects in silicon, a 2×2×2 k-mesh changed the local modes in this cell by at most 1.3%. But it changed the two of H beside Pt by 6% and 25%, and H beside Ag didn't converge on it, so a defect with a deep level and a soft bond can be much further off. Harder PAW files at 950 eV changed 115 defects' modes by 0.5% on average and 7% at most. Moving every atom changed three defects' by at most 0.2%. A mode near a band's edge can count as local in one cell and not in another, and one can be missed if it's weakly localised, above all in a gap, or if it lies mostly on a displaced neighbour. Under 1,000 cm⁻¹ HSE06's values, which come from its forces, are now and then rough. ", "definitions": "A local mode here lies outside the perfect crystal's phonon bands (over 1% above their top, or in a gap and 2.5% clear of them), and has at least 30% of its kinetic energy on the light atoms and their neighbours. The defect's other atoms may have modes of their own, which are given apart, and only where they were calculated and lie over 2% above the bands. The point group is that of the atoms within about 3 Å of the defect, to 0.05 Å. Modes that it makes degenerate are given as one, at their mean, since the cell's shape and its k-points can split them, and can lower the point group too. Wavenumbers are harmonic unless they're called anharmonic, and are for each element's commonest isotope. Whether a mode shows in infrared absorption or Raman scattering isn't calculated. A light atom's force constants and own wavenumbers are with every other atom held, along its three principal axes, and aren't lines of a spectrum. Its quartiles are those of the wavenumbers among which its kinetic energy along that axis is shared once all atoms move. Inside the host's bands these are rough, since they rest mostly on the perfect crystal's force constants, and are no sharp lines. A small v is a vacancy.", "structure_in_r²SCAN": {"shape": "One F lies between the sites, with 2 Si at 1.75 Å. Of the host's other atoms, these have drawn apart: Si–Si from 2.36 to 3.49 Å.", "point_group": "C2", "atoms_Å": {"F#1": "0.000 0.000 0.000", "Si#2": "-1.005 0.931 1.087", "Si#3": "1.011 -1.085 -0.928"}, "largest_force_left_eV/Å": 0.008}, "electrons_in_r²SCAN": {"net_spin_μB": 0, "least_gap_within_one_spin_at_the_k_point_eV": 1.06, "energies_of_other_net_spins_above_it_unrelaxed_with_64_sites_and_one_k_point_eV": {"2 μB": 1.26}}, "top_of_the_host's_phonon_bands_in_r²SCAN": "519 cm⁻¹, from the force constants of a perfect cell of 216 sites.", "local_modes": [{"r²SCAN_wavenumber_cm⁻¹": 603, "degeneracy": 1, "lies": "16% above the host's phonon bands", "motion": "F#1 moves to and fro between Si#2 and Si#3, lengthening one distance as it shortens the other: an asymmetric stretch.", "shares_of_its_kinetic_energy": {"F#1": 0.81, "Si#2": 0.07, "Si#3": 0.07}, "moves_for_a_longest_of_1": {"F#1": "0.58 -0.57 -0.58", "Si#2": "-0.14 0.12 0.17", "Si#3": "-0.14 0.16 0.13"}, "changes_of_bonds_with_those_moves": {"F#1–Si#2": 1.25, "F#1–Si#3": -1.25}, "direction_of_F#1's_move": "0° from a ⟨111⟩ direction", "by_method_with_64_sites_and_one_k_point_cm⁻¹": {"r²SCAN": 622, "HSE06": 620, "PBEsol": 563, "RPBE": 561}, "methods'_range_as_%_of_their_mean": 10.4}], "light_atoms_in_r²SCAN": [{"atom": "F#1", "neighbours_Å": {"Si#2": 1.749, "Si#3": 1.75}, "angle_between_them_°": 173, "principal_axes": [{"axis": "-0.58 0.57 0.58", "force_constant_eV/Å²": 21.3, "own_wavenumber_cm⁻¹": 552, "quartiles_cm⁻¹": [600, 600, 600]}, {"axis": "-0.05 -0.73 0.68", "force_constant_eV/Å²": 0.96, "own_wavenumber_cm⁻¹": 117, "quartiles_cm⁻¹": [40, 40, 120]}, {"axis": "0.81 0.37 0.45", "force_constant_eV/Å²": 0.79, "own_wavenumber_cm⁻¹": 106, "quartiles_cm⁻¹": [30, 30, 120]}]}], "bonds_by_method_with_64_sites_and_one_k_point_Å": {"mean from F#1 to Si#2 and Si#3": {"r²SCAN": 1.742, "HSE06": 1.742, "PBEsol": 1.772, "RPBE": 1.779}}, "host_crystal": {"primitive_cell_Å": ["0.0000 2.7221 -2.7221", "-2.7221 -2.7221 0.0000", "0.0000 2.7221 2.7221"], "supercell_matrices": {"216 sites": [[-3, -6, -3], [-3, 0, 3], [-3, 0, -3]], "64 sites": [[-2, -4, -2], [-2, 0, 2], [-2, 0, -2]]}}, "run_times": ["r²SCAN relaxation, force constants and local modes, in VASP, in the main cell (217 atoms): 2,963 s on 32 vCPUs (AMD EPYC).", "r²SCAN relaxation and displacements, in VASP, in the small cell (65 atoms): 187 s on 16 vCPUs (Intel Xeon).", "HSE06 relaxation and displacements, in VASP, in the small cell (65 atoms): 296 s on 16 vCPUs (Intel Xeon).", "PBEsol relaxation and displacements, in VASP, in the small cell (65 atoms): 162 s on 16 vCPUs (Intel Xeon).", "RPBE relaxation and displacements, in VASP, in the small cell (65 atoms): 165 s on 16 vCPUs (AMD EPYC).", "r²SCAN single point at another spin, in VASP, in the small cell (65 atoms): 57 s on 16 vCPUs (AMD EPYC)."]}